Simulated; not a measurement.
{"property": "nucleation of a metal on a surface: a small cluster, flat against heaped", "metal": "W", "atoms": 5, "substrate": "bare tetragonal W₂N(001), of the β-Mo₂N type", "series": ["W clusters on bare tetragonal W₂N(001), of the β-Mo₂N type, by the number of atoms", "Clusters of 5 atoms on bare tetragonal W₂N(001), of the β-Mo₂N type, by the metal", "Clusters of 5 W atoms, by the substrate"], "slab": "The slab was cut from the bulk crystal, with 4 atomic layers. The lowest 2 are held at the bulk's places. Its cell has 96 atoms. This ordered crystal is a model of the cubic phase, whose N atoms are disordered. So a structure in which the slab's atoms have moved far can count some of that gain as binding.", "method": "Plane-wave PAW DFT, with a dipole correction, a 3×3 k-mesh and 0.15 eV of Gaussian smearing, from which the energies are extrapolated to none. PBEsol (cutoff 510 eV) chose the structures. r²SCAN+rVV10 (510 eV) and RPBE (510 eV) relaxed those again wherever they give a value, with no wider search. All are on r²SCAN+rVV10's lattice. In the DFT code each final energy had a search for lower electronic states with collinear spins, which doesn't try every magnetic order. There is no spin–orbit, zero-point or thermal term, and no vibrations were calculated. The free atom is in each method's lowest state, which needn't be the real atom's.", "search": "The learned potentials PET-MAD-S v1.6.0 and PET-OMat-S v1.0.0 (with D3) and a third one relaxed 470 random, grown and altered starts, and any that split or came within 4.3 Å of its periodic image was dropped. PBEsol at 450 eV on a 2×2 k-mesh shifted off Γ began to relax 23 of their low structures, and went on with 7, of which 3 had the full settings. A potential also chose some of the relaxations' steps, but every structure here ends on DFT's own forces (at most 0.06 eV/Å, or 0.08 in the other relaxed methods).", "definitions": "A cluster is heaped if an atom sits on top of others, or stands over 1.2 Å above one and clearly further from the slab, so an upright one counts. Any other is called flat, and can be tilted, puckered or even three-dimensional. Either may be a saddle. One under which a bond of the slab has parted counts apart, as reacted. Reactions, alloying and defects weren't searched for. But for their difference, the energies are of the lower of flat and heaped, and a positive binding is a gain.", "known_errors": "This method missed our own marks against measurements. In r²SCAN+rVV10, dimers' binding on metals had a median error of 47% (0.09 eV; always guessing the measured median gives 34%), too strong in 6 of 14, with the right sign in 10 of 11 changes over 0.1 eV. Lone atoms' binding, nearly all on metals, had a median error of 26% (0.53 eV; always guessing the measured median gives 15%), too strong in 21 of 26, with the right sign in 48 of 62 changes over 0.1 eV. Whether the flat cluster of six is the lower gave the observed wetting in 50 of 59 pairs, and wrongly said 'wets' in 9 and 'does not wet' in 0, while guessing that metals alone are wetted gets 50. No nitride, silica or passivated face was among these. A search of twice the effort from another seed, on 25 random pairs of this sort, ended over 0.1 eV lower for 8 of 129 structures and as much higher for 1 (by at most 1.2 eV, or 11% of that one's binding against free atoms). It found 6 forms that the first hadn't, and missed 3. With a denser mesh (and a metal one layer thicker) or a wider sheet, the binding per atom of 12 clusters of four against free atoms moved by at most 0.09 eV (2%). Heaped less flat moved by at most 0.11 eV (10% of its mean size), but for one case whose new search missed the lowest heap, by 2.0 eV.", "doubts": ["Some of these results are doubtful; see the notes after them."], "energies_eV": {"heaped less flat, for the whole cluster (positive if flat is lower)": {"PBEsol": 0.11, "r²SCAN+rVV10": 0.14, "RPBE": -0.23}, "binding per atom, against lone adatoms": {"PBEsol": 0.9, "r²SCAN+rVV10": 0.93, "RPBE": 0.91}, "binding of the last atom, against a lone adatom": {"PBEsol": 1.35, "r²SCAN+rVV10": 1.34, "RPBE": 1.6}, "energy per atom over the bulk metal": {"PBEsol": 1.58, "r²SCAN+rVV10": 1.62, "RPBE": 1.58}, "binding per atom, against free atoms": {"PBEsol": 7.56, "r²SCAN+rVV10": 6.73, "RPBE": 6.07}, "binding against two clusters, of 3 and 2 atoms": {"PBEsol": 2.06, "r²SCAN+rVV10": 1.91, "RPBE": 2.46}}, "agreement_on_the_sign": {"heaped less flat, for the whole cluster (positive if flat is lower)": "the methods disagree", "binding per atom, against lone adatoms": "all 3 methods agree"}, "reacted_over_the_lowest_intact_in_PBEsol_eV": -2.95, "structures_in_PBEsol": {"surface_cell_ang": [[12.1, 0.0], [0.0, 12.1]], "flat": {"shape": "planar", "raised_atoms": 0, "distances_between_neighbours_ang": [2.66, 2.67, 2.67, 2.67], "each_atom's_nearest_in_the_slab_ang": ["W 2.48, W 2.53, W 2.78", "N 2.00", "W 2.49, W 2.53, W 2.73", "W 2.48, W 2.53, W 2.77", "W 2.49, W 2.53, W 2.73"], "heights_over_the_clean_slab's_highest_atom_but_H_ang": [1.42, 1.53, 1.34, 1.41, 1.34], "largest_move_of_a_slab_atom_but_H_ang": 0.47, "bader_charge_e": 0.0, "atoms'_Hirshfeld_moments_muB": [0.0, 0.0, 0.0, 0.0, 0.0], "moment_of_the_cell_muB": 0.0, "work_function_eV": 4.22, "binding_within_the_cluster_lifted_off_and_frozen_eV": 12.18, "binding_of_that_frozen_cluster_to_the_slab_eV": 25.63, "distance_to_its_periodic_image_ang": 6.8, "atoms_from_its_middle_ang": ["W 2.65 -0.11 0.01", "W -0.01 -0.01 0.12", "W 0.12 -2.66 -0.07", "W -0.10 2.66 0.01", "W -2.66 0.13 -0.07"], "nearest_slab_atoms_ang": ["N 0.10 0.10 -1.87", "W 1.59 -1.52 -1.73", "W -1.52 1.59 -1.73", "W 1.62 1.62 -1.53", "W -1.70 -1.70 -1.54", "W 1.46 -4.45 -1.64", "W -4.45 1.46 -1.64", "W -1.40 4.47 -1.63", "W 4.47 -1.40 -1.63", "W -1.43 -4.53 -1.66", "W -4.53 -1.43 -1.66", "W 1.49 4.50 -1.67", "W 4.50 1.49 -1.67"]}, "heaped": {"shape": "three-dimensional", "raised_atoms": 1, "distances_between_neighbours_ang": [2.46, 2.46, 2.58, 2.58, 2.59, 2.59, 2.63, 2.66], "each_atom's_nearest_in_the_slab_ang": ["W 2.65, W 2.70, W 2.70, W 2.93", "W 3.78", "N 2.05", "N 2.05", "W 2.63, W 2.71, W 2.71, W 2.96"], "heights_over_the_clean_slab's_highest_atom_but_H_ang": [1.45, 3.35, 1.67, 1.67, 1.47], "largest_move_of_a_slab_atom_but_H_ang": 0.34, "bader_charge_e": 0.6, "atoms'_Hirshfeld_moments_muB": [0.0, 0.0, 0.0, 0.0, 0.0], "moment_of_the_cell_muB": 0.0, "work_function_eV": 4.11, "binding_within_the_cluster_lifted_off_and_frozen_eV": 21.92, "binding_of_that_frozen_cluster_to_the_slab_eV": 15.78, "distance_to_its_periodic_image_ang": 9.5, "atoms_from_its_middle_ang": ["W 1.30 1.30 -0.47", "W 0.02 0.02 1.43", "W 1.26 -1.27 -0.25", "W -1.27 1.26 -0.25", "W -1.31 -1.31 -0.45"], "nearest_slab_atoms_ang": ["N 1.54 -1.57 -2.26", "N -1.57 1.54 -2.26", "W -0.02 -0.02 -2.35", "W 3.09 0.11 -2.11", "W 0.11 3.09 -2.11", "W -0.14 -3.10 -2.11", "W -3.10 -0.14 -2.11", "W 2.99 2.99 -2.17", "W -3.01 -3.01 -2.17", "W 3.03 -3.05 -2.26", "W -3.05 3.03 -2.26"]}, "reacted": {"shape": "planar", "distances_between_neighbours_ang": [2.46, 2.56, 2.61, 2.61, 2.74, 2.98], "each_atom's_nearest_in_the_slab_ang": ["N 1.94", "W 2.62, W 2.77, W 2.80, W 2.97", "W 2.60, W 2.71, W 2.72, W 2.73", "N 1.95", "N 1.93"], "heights_over_the_clean_slab's_highest_atom_but_H_ang": [1.76, 1.53, 1.07, 1.28, 1.16], "slab_bonds_parted": {"N–W": 8}, "largest_move_of_a_slab_atom_but_H_ang": 1.91, "bader_charge_e": 0.83, "atoms'_Hirshfeld_moments_muB": [0.0, 0.0, 0.0, 0.0, 0.0], "moment_of_the_cell_muB": 0.0, "work_function_eV": 4.23, "distance_to_its_periodic_image_ang": 6.8, "atoms_from_its_middle_ang": ["W -0.08 1.31 0.40", "W 2.33 1.74 0.17", "W -0.79 -1.05 -0.29", "W 1.93 -0.84 -0.08", "W -3.40 -1.15 -0.20"], "nearest_slab_atoms_ang": ["N -5.32 -1.19 -0.29", "N -1.28 2.55 -0.47", "N 2.36 -2.73 -0.25", "W -2.27 -2.87 -1.66", "W 0.77 0.41 -1.98", "W -2.19 0.76 -1.53", "W 3.77 0.45 -1.60", "W 0.72 -2.93 -1.56", "W 0.67 3.17 -1.52", "W 3.69 3.37 -1.65", "W -5.39 0.30 -1.65", "W -5.48 -2.70 -1.57", "W 3.66 -2.78 -1.65", "W -0.89 -1.28 -3.32", "W -3.79 -1.18 -3.36", "N 5.32 1.90 -1.39"]}}, "lone_adatom": {"binding_against_the_free_atom_eV": {"PBEsol": 6.66, "r²SCAN+rVV10": 5.8, "RPBE": 5.16}, "in_PBEsol": {"each_atom's_nearest_in_the_slab_ang": ["W 2.53, W 2.53, W 2.60, W 2.60"], "heights_over_the_clean_slab's_highest_atom_but_H_ang": [1.24], "largest_move_of_a_slab_atom_but_H_ang": 0.12, "bader_charge_e": -0.14, "atoms'_Hirshfeld_moments_muB": [0.0], "moment_of_the_cell_muB": 0.0, "work_function_eV": 3.82}}, "free_atom's_unpaired_electrons": {"PBEsol": 6.0, "r²SCAN+rVV10": 6.0, "RPBE": 6.0}, "bulk_metal_cohesive_energy_eV": {"PBEsol": 9.14, "r²SCAN+rVV10": 8.35, "RPBE": 7.66}, "clean_slab_in_PBEsol": {"work_function_eV": 4.0}, "other_runs": "Those of the lone adatom, the clean slab and the other references are in this pair's record of two atoms, and each smaller cluster's in its own.", "notes_on_the_results": {"doubts": ["With 1, 2, 3, 4 and 5 W a reacted structure lies lower in PBEsol, so the intact ones that the energies use are only metastable.", "The clean slab is magnetic in r²SCAN+rVV10, which may be an artefact, and the energies there include whatever of that magnetism the metal quenches."]}, "run_times": ["relaxations with a learned potential, and not DFT, 5 runs (101 atoms): 1 to 24 s each on one shared H100.", "search for a cluster's structures on the learned potential PET-MAD-S v1.6.0 (101 atoms): 504 s on 8 vCPUs (AMD EPYC).", "search for a cluster's structures on the learned potential PET-OMat-S v1.0.0 (101 atoms): 436 s on 8 vCPUs (AMD EPYC).", "PBEsol points of a first look at a cluster, in the DFT code, 10 runs (101 atoms): 122 to 323 s each on 16 vCPUs (AMD EPYC, Intel Xeon).", "PBEsol points of a first look at a cluster (first steps chosen on PET-MAD-S v1.6.0, corrected to them), in the DFT code, 7 runs (101 atoms): 124 to 802 s each on 16 vCPUs (AMD EPYC, Intel Xeon).", "PBEsol points of a first look at a cluster (first steps chosen on PET-OMat-S v1.0.0, corrected to them), in the DFT code, 6 runs (101 atoms): 145 to 533 s each on 16 vCPUs (AMD EPYC, Intel Xeon).", "PBEsol points that relax a cluster (first steps chosen on PET-MAD-S v1.6.0, corrected to them), in the DFT code, 3 runs (101 atoms): 126 to 444 s each on 8 vCPUs (AMD EPYC, Intel Xeon).", "PBEsol points that relax a cluster (first steps chosen on PET-OMat-S v1.0.0, corrected to them), in the DFT code, 2 runs (101 atoms): 195 to 208 s each on 8 vCPUs (AMD EPYC).", "PBEsol points that relax a cluster, in the DFT code (101 atoms): 201 s on 16 vCPUs (Intel Xeon).", "PBEsol points that relax a cluster, in the DFT code (101 atoms): 205 s on 8 vCPUs (Intel Xeon).", "PBEsol points that relax a cluster, with the search for lower states (first steps chosen on PET-MAD-S v1.6.0, corrected to them), in the DFT code (101 atoms): 462 s on 32 vCPUs (Intel Xeon).", "PBEsol points that relax a cluster, with the search for lower states, in the DFT code (101 atoms): 420 s on 32 vCPUs (AMD EPYC).", "PBEsol points that relax a cluster, with the search for lower states (first steps chosen on PET-OMat-S v1.0.0, corrected to them), in the DFT code (101 atoms): 427 s on 32 vCPUs (AMD EPYC).", "r²SCAN+rVV10 points that relax a cluster, with the search for lower states (first steps chosen on PET-MAD-S v1.6.0, corrected to them), in the DFT code (101 atoms): 3,291 s on 32 vCPUs (Intel Xeon).", "RPBE points that relax a cluster, with the search for lower states (first steps chosen on PET-MAD-S v1.6.0, corrected to them), in the DFT code (101 atoms): 1,052 s on 32 vCPUs (AMD EPYC).", "PBEsol single points of a cluster lifted off its slab, with the search for lower states, in the DFT code, 2 runs (5 atoms): 78 to 162 s each on 8 vCPUs (AMD EPYC 9755, Intel Xeon).", "r²SCAN+rVV10 points that relax a cluster, with the search for lower states, in the DFT code (101 atoms): 4,548 s on 32 vCPUs (AMD EPYC 9755).", "RPBE points that relax a cluster, with the search for lower states, in the DFT code (101 atoms): 5,327 s on 32 vCPUs (Intel Xeon)."]}